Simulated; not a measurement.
{"formula": "BaGaAsO", "space_group": "P6_3mc", "property": "Raman spectrum", "method": {"name": "harmonic modes at Γ, from force constants, Born charges and Raman tensors by perturbation theory in r²SCAN, with Placzek's formula for a powder's areas at 532 nm and 300 K, off resonance", "program": "The DFT code, with our own scripts for the modes, their symmetries and their areas", "known_error": "In our tests on 40 insulators, half of 110 measured Raman lines were met within 1.4%, and nine in ten within 7%; the line of largest area was the one that is measured strongest in 8 of 10 crystals (whose spectra we took from memory), and no efficiency was set against a measured one."}, "notes": ["Strongest means of largest area. Widths aren't calculated, and a narrow line may stand taller.", "Only a few kinds of bond are examined in naming a mode's motion, so it may also stretch others.", "Polar modes are given at their transverse frequencies, with only the Raman area that is scattered within about 15 cm⁻¹ of those. Their longitudinal and oblique waves scatter at other frequencies, and are left out of the lines, the total and the shares.", "Stability away from Γ wasn't calculated.", "The remaining notes are on the crystal's structure and ground state.", "The gap in r²SCAN is typically 20 to 30% too narrow, by our tests."], "caution": "Some of these results are doubtful; see the notes after them.", "values": {"lines_allowed_by_symmetry": 10, "strongest_line_cm-1": 209, "strongest_line_percent_of_area": 81, "strongest_line_efficiency_1e-9_per_cm_per_sr": 3200, "total_efficiency_1e-9_per_cm_per_sr": 3900, "lines": [{"frequency_cm-1": 49, "symmetry": "E2", "area_percent_of_strongest": null, "kinetic_energy_and_motion": "Ba 53%, Ga 23%, As 19%"}, {"frequency_cm-1": 73, "symmetry": "E2", "area_percent_of_strongest": 11, "kinetic_energy_and_motion": "Ba 41%, As 33%, Ga 25%"}, {"frequency_cm-1": 86, "symmetry": "E1", "area_percent_of_strongest": 2, "kinetic_energy_and_motion": "Ba 48%, As 27%, Ga 24%"}, {"frequency_cm-1": 126, "symmetry": "A1", "area_percent_of_strongest": "<1", "kinetic_energy_and_motion": "Ba 51%, As 37%"}, {"frequency_cm-1": 209, "symmetry": "E2", "area_percent_of_strongest": 100, "kinetic_energy_and_motion": "Ga 51%, As 48%; stretches Ga–As"}, {"frequency_cm-1": 210, "symmetry": "E1", "area_percent_of_strongest": 5, "kinetic_energy_and_motion": "Ga 52%, As 48%; stretches Ga–As"}, {"frequency_cm-1": 211, "symmetry": "A1", "area_percent_of_strongest": "<1", "kinetic_energy_and_motion": "Ga 52%, As 37%; shifts GaO groups"}, {"frequency_cm-1": 296, "symmetry": "E1", "area_percent_of_strongest": "<1", "kinetic_energy_and_motion": "O 94%; turns GaO groups"}, {"frequency_cm-1": 300, "symmetry": "E2", "area_percent_of_strongest": 3, "kinetic_energy_and_motion": "O 94%; turns GaO groups"}, {"frequency_cm-1": 571, "symmetry": "A1", "area_percent_of_strongest": "<1", "kinetic_energy_and_motion": "O 85%, Ga 15%; stretches Ga–O"}], "optical_modes_by_where_symmetry_allows_them": {"Raman": "4E2", "Raman and infrared": "3A1 + 3E1", "neither Raman nor infrared": "4B1"}, "mean_electronic_permittivity": 7.68}, "structure": {"cell": {"a": 4.153, "c": 12.34}, "sites": [["Ba", "2b", "1/3", "2/3", 0], ["Ga", "2a", 0, 0, 0.222], ["As", "2b", "1/3", "2/3", 0.2901], ["O", "2a", 0, 0, 0.0718]], "relaxed_in": "r²SCAN", "starting_structure": "a guess, made by putting other elements into another crystal's structure, and relaxing or resizing it with learned potentials"}, "ground_state": {"method": "r²SCAN", "program": "dft", "energy_above_hull_meV_per_atom": 0, "magnetic_order": "none"}, "notes_on_the_results": {"notes": ["Its lines under 50 cm⁻¹ aren't counted among the strongest, in the shares or in the efficiencies. They lie close to the laser's own line, and their areas go nearly as the inverse square of an unsure frequency. As calculated, and in percent of the strongest line above 50 cm⁻¹, the area is 8 at 49 cm⁻¹.", "With a least direct gap of only 1.35 eV in r²SCAN, the Raman strengths are rough, and in our test a gap of 1.2 eV gave ZnO the wrong strongest line. They grow fast as a gap narrows, so any error in the gap shows in them, and a laser of 2.33 eV that is near the real gap, or above it, gives other strengths, by resonance."]}, "run_times": {"this_property": ["r²SCAN DFPT Γ-point phonons, permittivity and Born charges with their ground state (8 atoms, 192 k-points, 980-point k-mesh for the density and further k-points of its own for the field's response): 79 s on 16 vCPUs (AMD EPYC).", "r²SCAN DFPT Raman tensors and χ⁽²⁾ with their ground state (8 atoms, 72 k-points, 1,536-point k-mesh for the density and further k-points of its own for the field's response): 10 min on 16 vCPUs (AMD EPYC).", "Together these used 3.1 vCPU-hours."]}}